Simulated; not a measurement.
{"formula": "AgRe4O8F13", "space_group": "C2", "property": "orbital make-up of the electronic states", "method": {"name": "r²SCAN+rVV10, with Löwdin's projections of the states", "program": "our DFT code", "known_error": "In our tests on 61 crystals, our DFT code and VASP agreed within 0.05 eV on a centre and 1 point on a share nine times in ten, but another choice of orbitals often changes a share by 10 to 60% of itself, and typically moves a centre by 0.1 eV, or by 0.3 for an early metal's d and 0.7 for a metal's p."}, "notes": ["Our DFT code projects the states on free atoms' orbitals, made orthogonal by Löwdin's method, and our own script averages over energy, so counts and shares are approximate.", "A shell's centre is the mean energy of the middle 80% of its filled states, over all its element's atoms, and its marks are the means around their 10% and 90% points. Its count includes its share of the bonds, so a formally empty shell has one too.", "What a shell has below the lowest energy that is counted, as in the 2s bands of N, O and F, is left out, so its count can be short.", "Energies are from the valence-band top, and states are counted down to −12 eV. A shell may have gaps between its marks, so its centre is a mean and needn't be a level. Weight in a distant band can pull a mark far out, and the centre too.", "The shares of the highest filled and the lowest empty state are means over any states that are degenerate with them. Those within 0.3 eV can differ, since a flatter band nearby can outweigh that state.", "The rest of the states lies in shells that aren't named, such as most elements' outer s, or in no orbital, as between the atoms. Most metals' empty p shells aren't projected on, so their neighbours' counts and shares take in part of that weight.", "These states are calculated without spin–orbit coupling, which would split Re 5d.", "The remaining notes are on the crystal's structure and ground state.", "r²SCAN+rVV10 puts Cu's and Ag's filled d levels too high, so such a compound's gap is typically 1 to 2 eV too narrow, and can close.", "With spin–orbit coupling a gap in r²SCAN+rVV10 is usually too narrow, so it needn't be nearer the real one than the gap without."], "structure": {"cell": {"a": 27.102, "b": 4.832, "c": 5.232, "beta": 96.72}, "sites": [["Ag", "2a", 0, 0, 0], ["Re", "4c", 0.0746, 0.4173, 0.544], ["Re", "4c", 0.1964, 0.9407, 0.1078], ["O", "4c", 0.0765, 0.2379, 0.266], ["O", "4c", 0.1323, 0.5436, 0.6077], ["O", "4c", 0.1443, 0.7556, 0.1143], ["O", "4c", 0.1818, 0.2403, 0.2409], ["F", "2b", 0, 0.2624, 0.5], ["F", "4c", 0.0446, 0.7274, 0.3817], ["F", "4c", 0.0462, 0.568, 0.8366], ["F", "4c", 0.0822, 0.1066, 0.756], ["F", "4c", 0.1859, 0.0472, 0.7678], ["F", "4c", 0.2328, 0.6193, 0.9377], ["F", "4c", 0.2334, 0.7915, 0.3894]], "relaxed_in": "r²SCAN+rVV10", "starting_structure": "a guess, made by putting other elements into another crystal's structure, and relaxing or resizing it with learned potentials"}, "values": {"filled_shells": {"Ag 4d": {"electrons_per_atom": 9.9, "centre_eV": -0.22, "lower_mark_eV": -1.1, "upper_mark_eV": 0.0}, "Re 5d": {"electrons_per_atom": 3.7, "centre_eV": -5.76, "lower_mark_eV": -6.8, "upper_mark_eV": -3.5}, "O 2p": {"electrons_per_atom": 4.4, "centre_eV": -3.14, "lower_mark_eV": -5.9, "upper_mark_eV": -1.4}, "F 2p": {"electrons_per_atom": 5.5, "centre_eV": -3.93, "lower_mark_eV": -6.5, "upper_mark_eV": -2.3}}, "shares_within_0.3_eV_of_the_valence_band_top_percent": {"Ag 4d": 89, "F 2p": 5, "O 2p": 4, "Re 5d": 1, "the rest": 1}, "shares_within_0.3_eV_of_the_conduction_band_bottom_percent": {"Re 5d": 56, "O 2p": 25, "F 2p": 15, "the rest": 4}, "shares_of_the_highest_filled_state_percent": {"Ag 4d": 85, "O 2p": 8, "F 2p": 6, "Re 5d": 1, "the rest": 1}, "shares_of_the_lowest_empty_state_percent": {"Re 5d": 56, "O 2p": 24, "F 2p": 15, "Ag 4d": 1, "the rest": 4}}, "ground_state": {"method": "r²SCAN+rVV10", "program": "our DFT code", "energy_above_hull_meV_per_atom": 0, "magnetic_order": "none"}, "notes_on_the_results": {"notes": ["The remaining notes are on the crystal's structure and ground state.", "The crystal's relaxation began in space group P1 with 26 atoms in the primitive cell, and ended within 0.03 Å of the higher symmetry of space group C2."]}, "run_times": {"this_property": ["Our DFT code, r²SCAN+rVV10 single point with density of states (26 atoms, 90 k-points, 660-point k-mesh for the density of states): 4.8 min on 16 vCPUs (Intel Xeon)."]}}